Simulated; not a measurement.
{"series": "Local modes of Si_i(0) across hosts", "what_changes": "the host", "about": "These values are gathered from the members' own records, and the series may have further members that aren't given here. A pair of members is compared in the methods that have both. The methods disagree on it if two put it in opposite orders, each by more than any stated margin, and it's otherwise too close to tell if one is within that margin. Signs are counted likewise. A percentage is null where the mean size is within the margin. Agreement between methods doesn't show that they're right.", "quantities": [{"quantity": "the harmonic wavenumber of the highest local vibrational mode of the defect's light atoms and their neighbours, in cm⁻¹", "methods_and_checks": ["Plane-wave PAW DFT in VASP, by finite displacements, in cells of 64 to 224 sites. Each method relaxes the defect itself, on one fixed lattice. A mode counts as local only outside the host's phonon bands, so a defect with none may still vibrate faster than one whose mode lies in a gap between them. Another method's value is for the mode that is highest in r²SCAN, though it may not be that method's own highest. It's r²SCAN's value times their ratio, which may be from a smaller cell or fewer k-points. A small v is a vacancy. For modes of heavier atoms, r²SCAN passed a check against 45 measured lines in semiconductors, with none in an oxide. It found no mode for one. Its harmonic values of the rest were 2.0% off on average and 9% at worst, and its changes between defects in one host were 8% off, with the right sign in 269 of the 270 that were over 3%. HSE06 was about 2% off, and PBEsol and RPBE 3 to 4% too low."], "members": [{"member": "3C-SiC", "note": "In r²SCAN it lies 6% above the host's phonon bands, but so near them that the longest longitudinal optical waves, which the cell lacks, may reach it. The light atom with the largest share is Si (11%), which is nearest to C at 1.77 Å and C at 2.00 Å.", "r²SCAN": 1022.0, "HSE06": 1029.0, "PBEsol": 999.0, "RPBE": 1006.0}, {"member": "4H-SiC", "note": "In r²SCAN it lies 8% above the host's phonon bands. The light atom with the largest share is Si (14%), which is nearest to C at 1.77 Å and C at 2.03 Å.", "r²SCAN": 1031.0, "HSE06": 1038.0, "PBEsol": 1008.0, "RPBE": 1019.0}, {"member": "SiGe, ordered as zinc blende (the real alloy is random)", "note": "In r²SCAN it lies 14% above the host's phonon bands. The light atom with the largest share is Si (50%), which is nearest to Si at 2.35 Å and Si at 2.35 Å.", "r²SCAN": 473.0, "HSE06": 480.0, "PBEsol": 465.0, "RPBE": 474.0}, {"member": "silicon", "note": "In r²SCAN no such mode was found. Its form may be metastable in r²SCAN."}], "agreement": {"margin": 10.0, "all methods": {"on_each_member's_sign": {"agree": 3, "disagree": 0}, "on_each_pair's_order": {"agree": 2, "disagree": 0, "too_close_to_tell": 1}}, "HSE06 against r²SCAN": {"on_each_member's_sign": {"agree": 3, "disagree": 0}, "on_each_pair's_order": {"agree": 2, "disagree": 0, "too_close_to_tell": 1}, "mean_difference": 7.0, "mean_absolute_difference_as_percent_of_the_mean_size": 0.8, "mean_absolute_difference_in_changes_between_members_as_percent_of_their_mean_size": 0.0}, "PBEsol against r²SCAN": {"on_each_member's_sign": {"agree": 3, "disagree": 0}, "on_each_pair's_order": {"agree": 2, "disagree": 0, "too_close_to_tell": 1}, "mean_difference": -18.0, "mean_absolute_difference_as_percent_of_the_mean_size": 2.1, "mean_absolute_difference_in_changes_between_members_as_percent_of_their_mean_size": 2.7}, "RPBE against r²SCAN": {"on_each_member's_sign": {"agree": 3, "disagree": 0}, "on_each_pair's_order": {"agree": 2, "disagree": 0, "too_close_to_tell": 1}, "mean_difference": -9.0, "mean_absolute_difference_as_percent_of_the_mean_size": 1.1, "mean_absolute_difference_in_changes_between_members_as_percent_of_their_mean_size": 3.0}}}]}